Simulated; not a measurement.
{"what": "One Ar atom of 35 eV hits bare MgO(100), along the normal, as an ion from a plasma would", "aimed_at": "a point 0.1 Å from the middle of the widest gap between the top atoms", "series": "Other records change one of the energy, the projectile, the angle, the aim and the surface.", "method": "Born–Oppenheimer dynamics on r²SCAN forces from plane-wave PAW DFT in VASP, at a cutoff of 400 eV, with the PAW files Mg_pv, O_GW_new and Ar_GW, the Γ point, Gaussian smearing of 0.08 eV and no dipole correction. Our script moved the atoms by velocity Verlet, with a varying time step. The slab was relaxed in r²SCAN, to forces of 0.03 eV/Å, and starts at rest, with no thermal or zero-point motion. The Ar arrives as a neutral atom with 35 eV far from the surface, and stands for an ion that has been neutralised on its way in. The atoms at the slab's back are on weak springs, with friction and a mass of at least 16 daltons, so that they take up the shock as a deep solid would. Atoms over 4.7 Å to the side of the first contact have a weaker friction, which takes up what would have spread sideways, unless the projectile has touched them or they're off their sites. Spin-polarised states are tried as atoms come loose. They're also tried every 70 steps while a bond is broken. If a trial's state is lower, and the atom or group that gains the moment is loose, that gets the difference back as motion, having been pulled back by too high a state. Otherwise the difference is lost. Whatever comes clear of the slab is taken out of the cell, and its energy is corrected for the rest of its way by calculating it and the slab apart. The run ends 60 fs after the last atom had 1 eV or was on its way out, or at a limit of time or steps. It goes on for up to 510 fs after the hardest collision while a halogen, or a projectile heavier than He, is driven in and most of the energy is potential, since it may then rebound. If a bond has changed, an atom other than H is over 2 Å from its place, or the slab has gained or lost an atom, it's then relaxed with its back held, which is a sudden quench.", "surface": "The slab was cut from the bulk crystal, with 3 planes, of which the lowest is held. Its back is bare and relaxed. For this impact it was thickened by 6.2 Å of its crystal. The cell is Mg₉₆O₉₆, over 141 Å², and 10.5 Å thick. Here only 32 atoms count as its back, and the rest are free.", "known_errors": "This is one trajectory, and no yield or mean. The first collision changes smoothly with the aim and the energy, but what leaves and what damage stays can change wholly with a shift of a few tenths of an Å, as a real surface's vibrations would bring. The surface is undamaged, where one under a plasma is soon disordered. The electrons stay in their ground state, so an ion's neutralisation energy and any heating of the electrons are left out. Along the part of its path that lies no more than 1 Å outside the slab, Lindhard and Scharff's formula puts the projectile's loss to them at 1.1 eV (3% of its energy), which is only a rough guide for so slow an atom, and ignores the slab's gap, which should lessen it. The usual cells' sizes and frictions were tested with the learned potential NEP89 and a ZBL repulsion, on 780 impacts of Ar at 25 to 75 eV on 13 surfaces, against cells of about 800 to 1,500 atoms, which for the amorphous ones were wider but no deeper. The projectile's fate was the same in 97%, and the energy that it kept differed by a mean 0.4% of the impact's. Where either cell lost an atom off its top, both lost as many in about 70%. The counts of broken bonds differed by 28% of their mean. This sort of impact hasn't been checked against measurements.", "doubts": ["Some of these results are doubtful; see the notes after them."], "depths": "Depths count down from the host's top, which is the highest atom of its own elements in the slab at rest, outside any loose molecule, and are negative above that. Bonds are judged by distance.", "first_atoms_near_the_line_of_flight_in_r²SCAN": [{"atom": "O", "depth_Å": 0.0, "off_the_line_by_Å": 1.4, "bonded_to": "5 Mg", "its_shortest_bond_Å": 2.08, "Bader_charge_e": -1.73}, {"atom": "Mg", "depth_Å": 0.04, "off_the_line_by_Å": 1.45, "bonded_to": "5 O", "its_shortest_bond_Å": 2.06, "Bader_charge_e": 1.73}, {"atom": "O", "depth_Å": 0.0, "off_the_line_by_Å": 1.57, "bonded_to": "5 Mg", "its_shortest_bond_Å": 2.08, "Bader_charge_e": -1.73}, {"atom": "Mg", "depth_Å": 0.04, "off_the_line_by_Å": 1.52, "bonded_to": "5 O", "its_shortest_bond_Å": 2.06, "Bader_charge_e": 1.73}], "outcome_in_r²SCAN": "The Ar is reflected, and keeps 7.28 eV (20.8% of its energy). Nothing else leaves within 361 fs. No bond is left broken or new.", "the_trajectory_in_r²SCAN": {"fs": 361, "steps": 150, "the_projectile's_greatest_depth_Å": 0.73, "its_closest_approaches_Å": {"Mg": 1.73, "O": 1.81}, "what_came_clear": [{"what": "Ar", "through": "the top", "clear_after_fs": 212, "kinetic_energy_far_away_eV": 7.28, "degrees_from_the_normal": 17, "turned_by_degrees": 163, "cost_of_the_rest_of_its_way_when_taken_out_eV": 0.02}], "greatest_kinetic_energy_of_one_of_the_slab's_atoms_eV": {"Mg": {"in_the_trajectory": 4.6, "from_a_head-on_collision_of_two_free_atoms": 32.93}, "O": {"in_the_trajectory": 4.31, "from_a_head-on_collision_of_two_free_atoms": 28.59}}, "where_the_energy_is_at_the_end_eV": {"the_motion_of_all_that_left": 7.28, "the_motion_of_all_that_stayed": 8.99, "potential_energy": 8.48, "taken_up_by_friction": 11.54, "lost_by_the_total's_error": -1.29}, "some_steps": {"columns": ["fs", "the projectile's depth, Å", "its kinetic energy, eV", "its nearest atom, Å", "the slab's kinetic energy, eV", "the potential energy, eV"], "rows": [[1.0, -3.77, 35.05, "O 4.02", 0.0, -0.05], [6.0, -3.12, 35.06, "O 3.42", 0.0, -0.04], [11.0, -2.47, 34.8, "O 2.84", 0.0, 0.23], [16.0, -1.82, 33.04, "O 2.31", 0.03, 1.98], [21.4, -1.18, 25.41, "O 1.91", 0.78, 8.89], [25.1, -0.8, 16.37, "Mg 1.75", 3.86, 14.91], [30.1, -0.44, 7.86, "Mg 1.79", 12.14, 15.1], [44.3, 0.21, 2.62, "Mg 2.36", 12.4, 20.25], [125.0, 0.08, 2.32, "Mg 1.93", 9.62, 21.97], [152.3, -1.11, 6.22, "Mg 2.55", 9.41, 16.6], [186.0, -2.98, 7.28, "Mg 3.48", 8.75, 14.73], [207.9, -4.23, 7.3, "O 4.10", 10.7, 12.05], [250.9, null, null, null, 10.0, 11.47], [334.2, null, null, null, 9.39, 9.02]]}}, "the_hardest_collision": {"about": "The step with the greatest force on the projectile, before anything had left. Its potential energy counts from the slab at rest and the projectile far away, and is a single point in each method on r²SCAN's structures.", "fs": 25.1, "depth_Å": -0.8, "nearest_atom": "Mg", "distance_Å": 1.75, "r²SCAN_force_eV_per_Å": 26.7, "the_projectile's_kinetic_energy_eV": 16.37, "potential_energy_eV": {"r²SCAN": 14.91, "r²SCAN+rVV10": 14.73, "PBEsol": 14.11, "RPBE": 15.64}, "the_methods'_spread": "1.53 eV, which is 4% of the impact's energy", "potential_energy_in_tests_eV": {"r²SCAN with a cutoff of 600 eV": 14.87}}, "starting_structure": {"about": "36 atoms at and beneath the first contact, relaxed in r²SCAN. All places are in Cartesian Å, with x and y from the aim, and z from the host's top. The line of flight crosses x = y = 0 at z = -0.04.", "cell": [[11.866, 0.0, 0.0], [0.0, 11.866, 0.0], [0.0, 0.0, 24.5]], "r²SCAN_gap_on_these_k-points_eV": 4.3, "atoms": ["O 1.40 -0.03 0.00", "O -1.57 -0.03 0.00", "O 1.40 2.94 0.00", "O 1.40 -2.99 0.00", "O -1.57 2.94 0.00", "O -1.57 -2.99 0.00", "O 4.37 -0.03 0.00", "O -4.53 -0.03 0.00", "Mg -0.09 1.45 -0.04", "Mg -0.09 -1.52 -0.04", "Mg 2.87 1.45 -0.04", "Mg 2.87 -1.52 -0.04", "Mg -3.06 1.45 -0.04", "Mg -3.06 -1.52 -0.04", "Mg -0.09 4.42 -0.04", "Mg -0.09 -4.48 -0.04", "Mg 1.39 -0.03 -2.10", "Mg -1.57 -0.03 -2.10", "Mg 1.39 2.93 -2.10", "Mg 1.39 -3.00 -2.10", "Mg -1.57 2.93 -2.10", "Mg -1.57 -3.00 -2.10", "Mg 4.36 -0.03 -2.10", "Mg -4.54 -0.03 -2.10", "O -0.09 1.45 -2.11", "O -0.09 -1.51 -2.11", "O 2.88 1.45 -2.11", "O 2.88 -1.51 -2.11", "O -3.05 1.45 -2.11", "O -3.05 -1.51 -2.11", "O -0.09 4.42 -2.11", "O -0.09 -4.48 -2.11", "O 1.40 -0.03 -4.19", "Mg -0.09 1.45 -4.20", "Mg -0.09 -1.51 -4.20", "O -1.57 -0.03 -4.19"]}, "notes_on_the_results": {"doubts": ["The total energy rose by up to 1.29 eV (4% of the impact's energy)."]}, "run_times": ["r²SCAN relaxation in VASP (192 atoms): 1,976 s on 32 vCPUs (AMD EPYC).", "single points of a free atom or molecule in VASP, in several spin states (r²SCAN), 2 runs (1 atoms): 32 to 34 s each on 16 vCPUs (AMD EPYC, Intel Xeon).", "a leg of a r²SCAN trajectory in VASP, 3 runs (193 atoms): 3,224 to 7,433 s each on 32 vCPUs (AMD EPYC, Intel Xeon).", "single points in VASP (r²SCAN, r²SCAN+rVV10, PBEsol, RPBE), 2 runs (192 to 193 atoms): 526 to 692 s each on 32 vCPUs (AMD EPYC).", "single points of a free atom or molecule in VASP, in several spin states (r²SCAN, r²SCAN+rVV10, PBEsol, RPBE) (1 atoms): 54 s on 16 vCPUs (AMD EPYC).", "r²SCAN single point in VASP, with Bader's charges by critic2 (192 atoms): 339 s on 32 vCPUs (AMD EPYC).", "single point in VASP (r²SCAN), 2 runs (192 to 193 atoms): 389 to 598 s each on 32 vCPUs (AMD EPYC)."]}